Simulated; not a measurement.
{"material": "Ccce AuSn₄(001) on R-3m CdCl₂(0001)", "family": "metals on semiconductors and insulators", "design": {"substrate": "CdCl2", "film": "AuSn4", "fit": 1}, "method": "One abrupt interface between two stoichiometric slabs in vacuum, at 0 K, with the film strained to the substrate. Indices are on the axes of each space group's standard setting. Each crystal was relaxed beforehand in r²SCAN+rVV10 in VASP. The learned potential PET-MAD ranked its faces and endings, and with D3 chose the arrangement, and but for magnetic metals and some other magnets set the film's thinning and inner displacements and each slab's far face, which DFT holds as they are. r²SCAN+rVV10 in our DFT code (PAW, 480 eV, dipole correction) relaxed up to 6 Å on each side of the interface, and the same atoms of each slab alone, for up to three pairs of endings. The values are those of the pair with the highest work of separation less the cost of its two cuts, which is the potential's less what the bare slabs gain in DFT. Band edges are those of the unstrained bulk crystals in HSE06, plus any spin–orbit shift from r²SCAN in VASP, lined up by the atoms' potentials in each slab's middle, and followed to the interface along any field there.", "check_against_measurements": {"summary": "The barriers were compared with published measurements on 249 pairs, whatever face was measured and with a pair's two barriers related by its measured gap, and were 0.45 eV off for electrons and 0.53 for holes (root mean square), with the largest misses on wide gaps. Their differences between two substrates under one metal beat predicting none, though for electrons only narrowly without the gaps of over 5 eV, but those between two metals on one substrate didn't: they were 0.44 eV off against 0.38, though 70% of those measured at 0.2 eV or more had the right sign. The works were compared with those of 62 pairs, mostly from liquid drops on ceramics or glass and then raised by 28% (the median by which the solid metals' calculated surface energies exceed their liquids' measured surface tensions), and were 0.76 J/m² too high on average, most of all on nitrides, SiC and diamond, and their differences were worse than predicting none (1.04 against 0.54 J/m²). The dipole is unchecked. Where two metals' barriers were calculated to differ by 0.65 eV or more, the measured difference was typically a third of that, so a ranking of metals is the calculation's, and may not hold in real contacts. The 25 electron barriers that were calculated at 0.6 eV or less, with 1.5 eV or more for holes, were 0.5 eV too low on average. About a fifth of the library was added after this comparison: most of its magnets, ordered alloys and semimetals, every crystal of over 24 atoms, and those with Pr, Nd or a noble gas. Eleven electron barriers with those metals, seven of them Cr's, were then 0.77 eV off, or 0.43 without Cr on BN, which was 2.2 eV too low. Three more were stopped unfinished.", "properties": {"electron barrier": {"bar": "missed, with an error in a change of substrate of 0.63 eV, against a bar of 0.40 and 1.31 for predicting no change", "least_change_taken_as_resolved": "0.65 eV"}, "hole barrier": {"bar": "missed, with an error in a change of substrate of 0.80 eV, against a bar of 0.40 and 1.71 for predicting no change", "least_change_taken_as_resolved": "0.8 eV"}}, "failed": {"a barrier's change between two metals on one substrate": "an error of 0.44 eV, against a bar of 0.40 and 0.38 for predicting no change", "work of separation": "an error in a change of 1.04 J/m², against a bar of 0.45 and 0.54 for predicting no change"}}, "known_limit": "Against measurements of liquid metals on crystals with a gap, this method's works of separation did worse than predicting no change. They are those of ideal, clean faces, and can be many times the measured ones, above all on diamond, SiC and nitrides. Our DFT code often warns that a k-mesh, which is shifted off Γ, lacks the crystal's symmetry. For 107 bulk crystals with that warning, the HSE06 gaps were within 0.1 eV of VASP's. Its effect on the slabs is untested.", "warnings": ["Nothing tests how far the two crystals would react in time, or whether this interface could be grown. Other faces, endings or oxygen contents can give very different values."], "substrate": {"formula": "CdCl2", "space_group": "R-3m", "lattice_lengths_A": [3.84, 3.84, 17.376], "face": "(0001)", "cells_in_the_ending": 1, "outer_planes_before_relaxing": "Cl, Cd at 1.4 Å, Cl at 2.9 Å", "on_the_relaxed_bare_face": "each element's outermost atom lies at a depth of 0.0 Å for Cl and 1.4 Å for Cd", "hse06_gap_eV": 4.86, "r2scan_rvv10_gap_without_spin_orbit_coupling_eV": 4.06, "spin_orbit_coupling_included": true, "bare_ionisation_energy_eV": 8.77, "bare_electron_affinity_eV": 3.91}, "film": {"formula": "AuSn4", "space_group": "Ccce", "lattice_lengths_A": [6.533, 11.803, 6.516], "face": "(001)", "cells_in_the_ending": 1, "outer_planes_before_relaxing": "Sn₂, Au at 1.1 Å, Sn₂ at 2.2 Å", "on_the_relaxed_bare_face": "each element's outermost atom lies at a depth of 0.0 Å for Sn and 1.3 Å for Au", "note": "The lattice lengths are the unstrained crystal's, and the bare levels the strained film's.", "bare_work_function_eV": 4.39}, "fit": "1 cell of AuSn₄(001) on 3 of CdCl₂(0001), with [110] along [10-10], in 38.3 Å² and 56 atoms; the film is strained by +1.8% and −2.4% in the plane and +0.6% along its normal", "values": {"electron_barrier_eV": 0.4, "hole_barrier_eV": 4.46, "work_of_separation_J_per_m2": 0.2, "shortest_distance_across_A": 3.64, "interface_dipole_eV": 0.08}, "standard_errors": {}, "definitions": {"electron_barrier_eV": "The substrate's conduction edge less the Fermi level.", "hole_barrier_eV": "The Fermi level less the substrate's valence edge.", "work_of_separation_J_per_m2": "The energy to part the interface into two relaxed slabs, with the film still strained.", "shortest_distance_across_A": "The shortest distance between an atom of the substrate and one of the film.", "interface_dipole_eV": "How far joining raises the film's levels against the substrate's, from where a common vacuum level puts them."}, "search": ["the learned potential PET-MAD, with D3's dispersion, relaxed 32 placings, and has a work of separation of 0.28 J/m² for this one", "CdCl₂ ends, before relaxing and in one cell of its face, in Cl, Cd at 1.4 Å, Cl at 2.9 Å", "AuSn₄ ends, before relaxing and in one cell of its face, in Sn₂, Au at 1.1 Å, Sn₂ at 2.2 Å"], "other_endings": [], "bonding": "shortest distance across 3.64 Å (Sn–Cl, the film's atom first); contacts within 1.17 times their covalent radii and 0.7 Å of both atoms' shortest: none", "structure": {"cell_A": [[0.0, 6.651, 0.0], [-5.76, -3.326, 0.0], [0.0, 0.0, 50.4]], "symbols": "Cl Cd Cl Cl Cd Cl Cl Cd Cl Cl Cd Cl Cl Cd Cl Cl Cd Cl Cl Cd Cl Cl Cd Cl Cl Cd Cl Cl Cd Cl Cl Cd Cl Cl Cd Cl Sn Sn Au Sn Sn Sn Sn Au Sn Sn Sn Sn Au Sn Sn Sn Sn Au Sn Sn", "substrate_atoms": 36, "positions_from_the_learned_potential_A": [[-1.92, 1.11, 7.6], [-1.92, 3.32, 9.04], [-3.84, 2.22, 10.48], [-1.92, 3.33, 13.44], [-3.84, 2.22, 14.88], [-1.92, 1.11, 16.32], [-3.84, 2.22, 19.23], [-1.92, 1.11, 20.67], [-1.92, 3.33, 22.11], [-1.93, 1.1, 25.05], [-3.85, 0.01, 26.45], [-3.85, 2.22, 27.94], [-3.84, 4.43, 7.6], [-3.84, -0.0, 9.04], [-0.0, 2.22, 10.48], [-3.84, -0.0, 13.44], [-0.0, 2.22, 14.88], [-3.84, -2.22, 16.32], [-0.0, 2.22, 19.23], [-3.84, -2.22, 20.67], [-3.84, -0.0, 22.11], [-3.85, -2.22, 25.06], [-0.01, 6.64, 26.45], [-0.02, 2.21, 27.92], [-0.0, 4.43, 7.6], [-0.0, -0.0, 9.04], [-1.92, -1.11, 10.48], [-0.0, -0.0, 13.44], [-1.92, -1.11, 14.88], [-0.0, 4.43, 16.32], [-1.92, -1.11, 19.23], [-0.0, 4.43, 20.67], [-0.0, -0.0, 22.11], [-0.01, 4.43, 25.05], [-1.94, 3.32, 26.45], [-1.93, -1.11, 27.93], [-0.99, -0.11, 42.8], [-3.27, 2.23, 42.8], [-2.14, 4.39, 41.56], [-4.89, -2.11, 40.87], [-5.15, 0.93, 40.87], [-1.88, -0.36, 39.56], [-2.4, 2.49, 39.56], [-5.02, 2.73, 38.56], [-3.82, -1.51, 37.48], [-0.47, 3.65, 37.49], [-0.94, 0.16, 36.36], [-3.34, 1.98, 36.37], [-2.15, 4.39, 35.3], [-4.75, -2.03, 34.26], [-5.29, 0.81, 34.32], [-2.0, -0.52, 32.95], [-2.25, 2.54, 33.0], [-5.01, 2.68, 32.31], [-3.81, -1.89, 31.0], [-0.32, 3.82, 31.08]], "relaxed_positions_A": [[-1.92, 1.11, 7.6], [-1.92, 3.32, 9.04], [-3.84, 2.22, 10.48], [-1.92, 3.33, 13.44], [-3.84, 2.22, 14.88], [-1.92, 1.11, 16.32], [-3.84, 2.22, 19.23], [-1.92, 1.11, 20.67], [-1.92, 3.33, 22.11], [-1.94, 1.09, 25.03], [-3.85, -0.01, 26.47], [-3.85, 2.19, 27.92], [-3.84, 4.43, 7.6], [-3.84, -0.0, 9.04], [-0.0, 2.22, 10.48], [-3.84, 0.0, 13.44], [0.0, 2.22, 14.88], [-3.84, -2.22, 16.32], [0.0, 2.22, 19.23], [-3.84, -2.22, 20.67], [-3.84, 0.0, 22.11], [-3.85, -2.23, 25.04], [-0.01, 6.62, 26.45], [-0.03, 2.18, 27.88], [-0.0, 4.43, 7.6], [-0.0, -0.0, 9.04], [-1.92, -1.11, 10.48], [0.0, 0.0, 13.44], [-1.92, -1.11, 14.88], [0.0, 4.43, 16.32], [-1.92, -1.11, 19.23], [0.0, 4.43, 20.67], [0.0, 0.0, 22.11], [-0.01, 4.41, 25.04], [-1.95, 3.31, 26.47], [-1.93, -1.11, 27.91], [-0.97, -0.12, 42.8], [-3.25, 2.22, 42.8], [-2.12, 4.38, 41.56], [-4.87, -2.12, 40.87], [-5.12, 0.92, 40.87], [-1.86, -0.37, 39.57], [-2.38, 2.48, 39.56], [-5.0, 2.72, 38.57], [-3.8, -1.52, 37.49], [-0.44, 3.64, 37.49], [-0.92, 0.15, 36.37], [-3.32, 1.97, 36.37], [-2.13, 4.39, 35.3], [-4.74, -2.02, 34.3], [-5.27, 0.8, 34.32], [-2.0, -0.5, 32.97], [-2.24, 2.58, 32.98], [-5.0, 2.71, 32.33], [-3.91, -1.79, 31.08], [-0.27, 3.83, 31.12]], "largest_force_eV_per_A": 0.025}, "run_times": ["structure search with the learned potential PET-MAD and D3 (56 atoms): 93 s on 16 vCPUs (Intel Xeon).", "r²SCAN+rVV10 potentials and edges of a bulk crystal in our DFT code (3 atoms): 5 s on 16 vCPUs (AMD EPYC).", "HSE06 band edges of a bulk crystal in our DFT code (3 atoms): 5 s on 16 vCPUs (AMD EPYC).", "r²SCAN+rVV10 relaxation of a slab in our DFT code, 3 runs (20 to 56 atoms): 26 to 201 s each on 16 vCPUs (AMD EPYC, Intel Xeon).", "r²SCAN+rVV10 single point of a slab in our DFT code, 3 runs (20 to 56 atoms): 41 to 234 s each on 16 vCPUs (AMD EPYC, Intel Xeon)."]}